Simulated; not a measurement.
{"property": "energy of slip along a plane", "host": "VSi2", "host_structure": "C40", "slip": "slip by [0 0 0 1] on (0 1 -1 0)", "series": ["The slip by [0 0 0 1] on (0 1 -1 0) in C40 crystals", "Slip in C40 VSi2"], "definition": "It's the generalised stacking-fault energy: the excess over the perfect crystal, for each unit of area, as the crystal above a plane slips on that below. Its highest value is the unstable fault energy, and isn't a dislocation's Peierls barrier. On the straight path the atoms and the cell relax only along the normal. Its second half mirrors its first. On the free path they also relax sideways, at right angles to the vector. No atom relaxes along the vector, and the plane keeps its smallest cell, so a lower route may exist. This slip was chosen for its wide gap and short vector, and needn't be one that the crystal uses. Where the plane has unlike gaps between its layers of atoms, the curve is for one of them, which the structure shows.", "method": "r²SCAN, with plane waves and PAW, in a leaning periodic cell of 54 atoms with no vacuum, and one slip plane in its 24 Å. The learned potential PET-MAD mapped 187 shifts, up to 2.2 Å to either side of the straight path, in each of 2 gaps between atomic planes, and chose the gap. Its lowest route gave the free path's starts. The plane waves faded out smoothly about a cutoff of 390 eV, with Gaussian smearing of 0.2 eV, and energies are taken to zero width. It was relaxed on 7×5×1 k-points, and its energy is on 12×9×2. The DFT code's search for lower electronic states ran on each final structure, on the coarser mesh, and included magnetic ones. PBEsol, RPBE and LDA repeated the highest points as single points on r²SCAN's structures, at 360, 360 and 360 eV. The structures were scaled by 0.999 for PBEsol, 1.013 for RPBE and 0.992 for LDA, which brings the pure host to that functional's own volume. There is no spin–orbit coupling, and no vibration or temperature. Neighbours are listed out to 3.01 Å, or to 1.22 times the nearest one's distance if that is more.", "known_errors": "The energy of slip hasn't been checked against measurements. Cells half as long again moved six curves' tops by 0.3% on average. A search on a wider grid, with about four times the points, found no lower unbroken path for any of 20 curves drawn at random.", "doubts": ["Some of these results are doubtful; see the notes after them."], "geometry_r2SCAN": {"vector_in_the_printed_cells_ang": [0.0, 6.328, 0.0], "its_length_ang": 6.328, "gap_between_the_atomic_planes_ang": 0.638}, "straight_path": {"highest_energy_mJ_per_m2": {"r2SCAN": 3021, "PBEsol": 3232, "RPBE": 2788, "LDA": 3279}, "agreement": "The methods agree on the sign. They span 491, or 16% of their mean size.", "its_share_of_the_vector": 0.23, "steepest_slope_r2SCAN_GPa": 39.52, "curve_r2SCAN": {"share_of_the_vector": [0.062, 0.125, 0.188, 0.23, 0.25, 0.312, 0.375, 0.438, 0.5], "energy_mJ_per_m2": [741, 2224, 2962, 3021, 3015, 2936, 2736, 2508, 2406], "restoring_stress_GPa": [35.2, 32.12, 6.26, 0.21, -0.84, -3.63, -5.94, -4.76, 0.0], "expansion_along_the_normal_ang": [0.04, 0.3, 0.83, 1.05, 1.09, 1.1, 1.01, 0.92, 0.9], "largest_moment_muB": [0.0, 0.0, 1.1, 1.42, 1.4, 1.07, 0.0, 0.0, 0.0], "shortest_distance_across_the_plane_ang": ["V–Si 2.21", "V–Si 2.17", "V–Si 2.29", "V–Si 2.34", "V–Si 2.34", "V–Si 2.31", "V–Si 2.28", "V–Si 2.29", "V–Si 2.38"]}, "at_the_highest_point_r2SCAN": {"on_the_coarser_mesh_mJ_per_m2": 3026, "nearest_inequivalent_atoms": [{"element": "Si", "height_ang": -1.47, "neighbours_ang": "1 Si at 2.459, 1 V at 2.459, 1 V at 2.491, 1 V at 2.600, 1 Si at 2.628, 1 V at 2.646", "bader_charge_e": -0.47, "moment_muB": 0.03}, {"element": "Si", "height_ang": -1.45, "neighbours_ang": "1 Si at 2.386, 1 V at 2.456, 1 Si at 2.463, 1 V at 2.498, 1 V at 2.608, 1 Si at 2.651, 1 V at 2.654", "bader_charge_e": -0.44, "moment_muB": 0.04}, {"element": "V", "height_ang": -0.96, "neighbours_ang": "1 Si at 2.339, 2 Si at 2.458, 2 Si at 2.525, 1 Si at 2.549", "bader_charge_e": 0.84, "moment_muB": 1.42}, {"element": "Si", "height_ang": 0.84, "neighbours_ang": "1 Si at 2.386, 1 Si at 2.470, 1 V at 2.509, 1 V at 2.623, 1 Si at 2.645, 1 V at 2.669", "bader_charge_e": -0.3, "moment_muB": 0.05}, {"element": "Si", "height_ang": 0.96, "neighbours_ang": "1 V at 2.339, 1 Si at 2.441, 1 V at 2.451, 1 Si at 2.539, 1 V at 2.558, 1 V at 2.605", "bader_charge_e": -0.51, "moment_muB": 0.06}, {"element": "Si", "height_ang": 1.5, "neighbours_ang": "1 Si at 2.441, 1 Si at 2.470, 2 V at 2.497, 2 Si at 2.616, 1 V at 2.667", "bader_charge_e": -0.4, "moment_muB": 0.0}], "cell_ang": [[4.529, 0.0, 0.0], [0.0, 6.328, 0.0], [0.0, 1.455, 24.585]], "atoms_ang": ["Si 3.423 1.055 0.409", "Si 1.106 5.273 0.409", "Si 0.000 3.164 1.047", "V 1.132 1.055 1.732", "V 3.397 5.273 1.732", "Si 2.265 3.164 2.416", "Si 3.370 1.055 3.055", "Si 1.159 5.273 3.056", "V 0.000 3.164 3.692", "Si 1.159 1.055 4.333", "Si 3.370 5.273 4.333", "Si 2.265 3.164 4.971", "V 3.397 1.055 5.655", "V 1.132 5.273 5.654", "Si 0.000 3.164 6.327", "Si 1.106 1.055 6.987", "Si 3.423 5.273 6.983", "V 2.265 3.164 7.611", "Si 3.423 1.055 8.262", "Si 1.106 5.273 8.271", "Si 0.000 3.164 8.854", "V 1.132 1.055 9.574", "V 3.397 5.273 9.575", "Si 2.265 3.164 10.286", "Si 3.370 1.055 10.913", "Si 1.159 5.273 10.898", "V 0.000 3.164 11.404", "Si 1.159 2.510 13.328", "Si 3.370 6.729 13.208", "Si 2.265 4.619 13.863", "V 3.397 2.510 14.567", "V 1.132 6.729 14.576", "Si 0.000 4.619 15.172", "Si 1.106 2.510 15.866", "Si 3.423 6.729 15.852", "V 2.265 4.619 16.530", "Si 3.423 2.510 17.142", "Si 1.106 6.729 17.140", "Si 0.000 4.619 17.758", "V 1.132 2.510 18.475", "V 3.397 6.729 18.470", "Si 2.265 4.619 19.152", "Si 3.370 2.510 19.792", "Si 1.159 6.729 19.792", "V 0.000 4.619 20.433", "Si 1.159 2.510 21.070", "Si 3.370 6.729 21.070", "Si 2.265 4.619 21.708", "V 3.397 2.510 22.394", "V 1.132 6.729 22.395", "Si 0.000 4.619 23.077", "Si 1.106 2.510 23.717", "Si 3.423 6.729 23.717", "V 2.265 4.619 24.355"]}}, "free_path": "It leapt 1.8 Å sideways between two points, past a ridge that wasn't calculated, so it gives no barrier.", "perfect_crystal_r2SCAN": {"space_group": "P6_222 (180)", "unstrained_cell_to_which_the_indices_refer": {"a_ang": 4.529, "b_ang": 4.529, "c_ang": 6.328, "alpha": 90.0, "beta": 90.0, "gamma": 120.0}, "bulk_modulus_at_fixed_shape_and_sites_GPa": 189, "atoms": [{"element": "Si", "neighbours_ang": "2 Si at 2.466, 2 V at 2.490, 1 Si at 2.554, 2 V at 2.600, 1 V at 2.645, 2 Si at 2.646", "bader_charge_e": -0.44}, {"element": "V", "neighbours_ang": "4 Si at 2.490, 4 Si at 2.600, 2 Si at 2.645", "bader_charge_e": 0.87}]}, "notes_on_the_results": {"doubts": ["r²SCAN gave atoms moments of up to 1.42 μB, though the host isn't a magnet. It tends to overstate metals' magnetism."]}, "run_times": ["r²SCAN relaxation of the perfect crystal, in the DFT code (9 atoms): 62 s on 8 vCPUs (AMD EPYC).", "a search of paths of slip on the learned potential PET-MAD (27 atoms): 133 s on 16 vCPUs (AMD EPYC).", "r²SCAN single points of the perfect crystal, in the DFT code (54 atoms): 219 s on 8 vCPUs (AMD EPYC).", "r²SCAN relaxations and single points along a slip, in the DFT code, 25 runs (54 atoms): 221 to 1,241 s each on 16 vCPUs (AMD EPYC).", "PBEsol search for the perfect crystal's volume, in the DFT code (9 atoms): 14 s on 8 vCPUs (AMD EPYC).", "PBEsol single points on r²SCAN's structures, in the DFT code (54 atoms): 327 s on 16 vCPUs (AMD EPYC).", "RPBE search for the perfect crystal's volume, in the DFT code (9 atoms): 20 s on 8 vCPUs (AMD EPYC).", "RPBE single points on r²SCAN's structures, in the DFT code (54 atoms): 331 s on 16 vCPUs (AMD EPYC).", "LDA search for the perfect crystal's volume, in the DFT code (9 atoms): 18 s on 8 vCPUs (AMD EPYC).", "LDA single points on r²SCAN's structures, in the DFT code (54 atoms): 367 s on 16 vCPUs (AMD EPYC)."]}